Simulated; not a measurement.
{"series": "Adsorption of the compounds MCl3 on hydroxylated β-Ga₂O₃(010), with 5.8 terminal OH and 5.8 bridging OH per nm²", "what_changes": "the central atom M", "about": "These values are gathered from the members' own records, and the series may have further members that aren't given here. A pair of members is compared in the methods that have both. The methods disagree on it if two put it in opposite orders, each by more than any stated margin, and it's otherwise too close to tell if one is within that margin. Signs are counted likewise. A percentage is null where the mean size is within the margin. Agreement between methods doesn't show that they're right.", "quantities": [{"quantity": "adsorption energy, in eV", "methods_and_checks": ["Plane-wave PAW DFT, with one adsorbate in a periodic slab's cell. A learned potential proposed the poses, r²SCAN+rVV10 relaxed the best, and the other functionals took its lowest structure, which they relaxed again on metals and left as it was elsewhere, so another form may be lower in them. Each value is for the lowest structure found in which the adsorbate stays whole, counted from the clean slab and the free adsorbate, and is negative for binding. A member that reacted in every start, or in effect in its lowest structure, is missing. Reactions weren't searched for and no barrier was calculated, so a member with no remark on a lower product may be only metastable too. Members can also differ in their cell, as each one's coverage shows, and unlike surfaces in their slab's thickness and in how fully they're ended."], "members": [{"member": "BCl3", "note": "0.7 per nm²; B bonded to the surface's O at 1.40 Å, hydrogen-bonded, with 1 O–H bond of the slab opened; counted from a metastable form of the clean slab; its class is unchecked against measurements", "r²SCAN+rVV10": -1.64, "rev-vdW-DF2": -1.38, "RPBE-D3": -1.07, "HSE06-D3": -1.71, "ωB97M-V": -1.6}, {"member": "AlCl3", "note": "0.7 per nm²; Al bonded to the surface's O at 1.88 Å, hydrogen-bonded; counted from a metastable form of the clean slab; counted from the monomer, though its vapour can be largely dimers; the search also met a lower product of a reaction, at -3.16 eV in r²SCAN+rVV10; its class is unchecked against measurements", "r²SCAN+rVV10": -2.66, "rev-vdW-DF2": -2.28, "RPBE-D3": -1.93, "HSE06-D3": -2.63, "ωB97M-V": -2.6}, {"member": "GaCl3", "note": "0.7 per nm²; Ga bonded to the surface's O at 1.99 Å, hydrogen-bonded, with 1 Ga–Cl bond much stretched; counted from a metastable form of the clean slab; counted from the monomer, though its vapour can be largely dimers; its class is unchecked against measurements; its own record has a doubt", "r²SCAN+rVV10": -2.21, "rev-vdW-DF2": -1.72, "RPBE-D3": -1.43, "HSE06-D3": -2.12, "ωB97M-V": -2.13}, {"member": "InCl3", "note": "0.7 per nm²; In bonded to the surface's O at 2.20 Å, hydrogen-bonded; counted from a metastable form of the clean slab; counted from the monomer, though its vapour can be largely dimers; its class is unchecked against measurements", "r²SCAN+rVV10": -2.73, "rev-vdW-DF2": -2.16, "RPBE-D3": -1.86, "HSE06-D3": -2.6, "ωB97M-V": -2.65}], "agreement": {"margin": 0.05, "all methods": {"on_each_member's_sign": {"agree": 4, "disagree": 0}, "on_each_pair's_order": {"agree": 5, "disagree": 1}}, "rev-vdW-DF2 against r²SCAN+rVV10": {"on_each_member's_sign": {"agree": 4, "disagree": 0}, "on_each_pair's_order": {"agree": 5, "disagree": 1}, "mean_difference": 0.425, "mean_absolute_difference_as_percent_of_the_mean_size": 18.4, "mean_absolute_difference_in_changes_between_members_as_percent_of_their_mean_size": 28.0}, "RPBE-D3 against r²SCAN+rVV10": {"on_each_member's_sign": {"agree": 4, "disagree": 0}, "on_each_pair's_order": {"agree": 5, "disagree": 1}, "mean_difference": 0.738, "mean_absolute_difference_as_percent_of_the_mean_size": 31.9, "mean_absolute_difference_in_changes_between_members_as_percent_of_their_mean_size": 25.5}, "HSE06-D3 against r²SCAN+rVV10": {"on_each_member's_sign": {"agree": 4, "disagree": 0}, "on_each_pair's_order": {"agree": 5, "disagree": 0, "too_close_to_tell": 1}, "mean_difference": 0.045, "mean_absolute_difference_as_percent_of_the_mean_size": 3.5, "mean_absolute_difference_in_changes_between_members_as_percent_of_their_mean_size": 17.7}, "ωB97M-V against r²SCAN+rVV10": {"on_each_member's_sign": {"agree": 4, "disagree": 0}, "on_each_pair's_order": {"agree": 5, "disagree": 0, "too_close_to_tell": 1}, "mean_difference": 0.065, "mean_absolute_difference_as_percent_of_the_mean_size": 2.8, "mean_absolute_difference_in_changes_between_members_as_percent_of_their_mean_size": 3.8}}}]}